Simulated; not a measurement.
{"series": "The cleavage of fcc Cu on (1 1 1), with Bi on Cu sites", "what_changes": "the coverage", "about": "These values are gathered from the members' own records, and the series may have further members that aren't given here. A pair of members is compared in the methods that have both. The methods disagree on it if two put it in opposite orders, each by more than any stated margin, and it's otherwise too close to tell if one is within that margin. Signs are counted likewise. A percentage is null where the mean size is within the margin. Agreement between methods doesn't show that they're right.", "quantities": [{"quantity": "the change in the relaxed work of separation, in eV for each guest", "methods_and_checks": ["The work of separation is the energy to part the crystal at a cut, per unit area, and so is the sum of the two new faces' energies. The rigid one moves the two sides apart with no atom relaxed, and the traction is its slope with the opening. The relaxed work's change for each guest is the guest's energy on the new face less that in the crystal, which is the segregation energy in Rice and Wang's theory of embrittlement. A negative one weakens the crystal. The number of guests is fixed, as in a fast fracture, and every cell is neutral. r²SCAN relaxed a member in VASP 6.6.1 (a patched build), and any other functional is a single point on its structures, strained to its own lattice but for HSE06 and r²SCAN+rVV10. On the cases calculated so far, the main method missed its check against published measurements, most of them taken from abstracts or at second hand: against solutes' measured enthalpies of segregation to elements' surfaces, the sign was right in 63 of 69. The size was off by 85% (0.33 eV) at the median of 30, and typically 1.7 times the measured one, and the order was right in 87% of the pairs whose measurements differ by over 30%."], "members": [{"member": "2.01 per nm²", "r2SCAN": -2.91, "PBEsol": -2.7, "RPBE": -2.29, "r2SCAN+rVV10": -2.9}, {"member": "4.52 per nm²", "note": "The guests by themselves part the crystal by 1.4 Å, so the work is only what is left of it. A work under about 0.02 J/m², or a traction under about 0.5 GPa, is within its error of zero.", "r2SCAN": -3.01, "PBEsol": -3.08, "RPBE": -2.45, "r2SCAN+rVV10": -3.24}, {"member": "6.03 per nm²", "note": "The guests by themselves part the crystal by 1.5 Å, so the work is only what is left of it. A work under about 0.02 J/m², or a traction under about 0.5 GPa, is within its error of zero.", "r2SCAN": -2.22, "PBEsol": -2.24, "RPBE": -1.79, "r2SCAN+rVV10": -2.37}, {"member": "9.04 per nm²", "note": "The guests by themselves part the crystal by 1.9 Å, so the work is only what is left of it. A work under about 0.02 J/m², or a traction under about 0.5 GPa, is within its error of zero.", "r2SCAN": -1.51, "PBEsol": -1.49, "RPBE": -1.2, "r2SCAN+rVV10": -1.6}, {"member": "18.09 per nm²", "note": "The guests by themselves part the crystal by 1.7 Å, so the work is only what is left of it. A work under about 0.02 J/m², or a traction under about 0.5 GPa, is within its error of zero.", "r2SCAN": -0.74, "PBEsol": -0.71, "RPBE": -0.6, "r2SCAN+rVV10": -0.76}], "agreement": {"margin": 0.03, "all methods": {"on_each_member's_sign": {"agree": 5, "disagree": 0}, "on_each_pair's_order": {"agree": 10, "disagree": 0}}, "PBEsol against r2SCAN": {"on_each_member's_sign": {"agree": 5, "disagree": 0}, "on_each_pair's_order": {"agree": 10, "disagree": 0}, "mean_difference": 0.034, "mean_absolute_difference_as_percent_of_the_mean_size": 3.4, "mean_absolute_difference_in_changes_between_members_as_percent_of_their_mean_size": 10.3}, "RPBE against r2SCAN": {"on_each_member's_sign": {"agree": 5, "disagree": 0}, "on_each_pair's_order": {"agree": 10, "disagree": 0}, "mean_difference": 0.412, "mean_absolute_difference_as_percent_of_the_mean_size": 19.8, "mean_absolute_difference_in_changes_between_members_as_percent_of_their_mean_size": 20.4}, "r2SCAN+rVV10 against r2SCAN": {"on_each_member's_sign": {"agree": 5, "disagree": 0}, "on_each_pair's_order": {"agree": 10, "disagree": 0}, "mean_difference": -0.096, "mean_absolute_difference_as_percent_of_the_mean_size": 4.8, "mean_absolute_difference_in_changes_between_members_as_percent_of_their_mean_size": 10.3}}}, {"quantity": "the change in the peak of the rigid traction, in per cent", "methods_and_checks": ["The work of separation is the energy to part the crystal at a cut, per unit area, and so is the sum of the two new faces' energies. The rigid one moves the two sides apart with no atom relaxed, and the traction is its slope with the opening. The relaxed work's change for each guest is the guest's energy on the new face less that in the crystal, which is the segregation energy in Rice and Wang's theory of embrittlement. A negative one weakens the crystal. The number of guests is fixed, as in a fast fracture, and every cell is neutral. r²SCAN relaxed a member in VASP 6.6.1 (a patched build), and any other functional is a single point on its structures, strained to its own lattice but for HSE06 and r²SCAN+rVV10. On the cases calculated so far, the main method missed its check against published measurements, most of them taken from abstracts or at second hand: against solutes' measured enthalpies of segregation to elements' surfaces, the sign was right in 63 of 69. The size was off by 85% (0.33 eV) at the median of 30, and typically 1.7 times the measured one, and the order was right in 87% of the pairs whose measurements differ by over 30%."], "members": [{"member": "2.01 per nm²", "r2SCAN": -18.2, "PBEsol": -15.9, "RPBE": -17.1, "r2SCAN+rVV10": -16.9}, {"member": "4.52 per nm²", "note": "The guests by themselves part the crystal by 1.4 Å, so the work is only what is left of it. A work under about 0.02 J/m², or a traction under about 0.5 GPa, is within its error of zero.", "r2SCAN": -71.2, "PBEsol": -69.7, "RPBE": -73.6, "r2SCAN+rVV10": -67.6}, {"member": "6.03 per nm²", "note": "The guests by themselves part the crystal by 1.5 Å, so the work is only what is left of it. A work under about 0.02 J/m², or a traction under about 0.5 GPa, is within its error of zero.", "r2SCAN": -71.1, "PBEsol": -68.3, "RPBE": -72.4, "r2SCAN+rVV10": -68.0}, {"member": "9.04 per nm²", "note": "The guests by themselves part the crystal by 1.9 Å, so the work is only what is left of it. A work under about 0.02 J/m², or a traction under about 0.5 GPa, is within its error of zero.", "r2SCAN": -72.6, "PBEsol": -67.7, "RPBE": -71.9, "r2SCAN+rVV10": -69.0}, {"member": "18.09 per nm²", "note": "The guests by themselves part the crystal by 1.7 Å, so the work is only what is left of it. A work under about 0.02 J/m², or a traction under about 0.5 GPa, is within its error of zero.", "r2SCAN": -75.1, "PBEsol": -68.1, "RPBE": -76.6, "r2SCAN+rVV10": -69.8}], "agreement": {"margin": 1.0, "all methods": {"on_each_member's_sign": {"agree": 5, "disagree": 0}, "on_each_pair's_order": {"agree": 4, "disagree": 2, "too_close_to_tell": 4}}, "PBEsol against r2SCAN": {"on_each_member's_sign": {"agree": 5, "disagree": 0}, "on_each_pair's_order": {"agree": 4, "disagree": 2, "too_close_to_tell": 4}, "mean_difference": 3.7, "mean_absolute_difference_as_percent_of_the_mean_size": 6.0, "mean_absolute_difference_in_changes_between_members_as_percent_of_their_mean_size": 11.8}, "RPBE against r2SCAN": {"on_each_member's_sign": {"agree": 5, "disagree": 0}, "on_each_pair's_order": {"agree": 7, "disagree": 1, "too_close_to_tell": 2}, "mean_difference": -0.68, "mean_absolute_difference_as_percent_of_the_mean_size": 2.3, "mean_absolute_difference_in_changes_between_members_as_percent_of_their_mean_size": 8.0}, "r2SCAN+rVV10 against r2SCAN": {"on_each_member's_sign": {"agree": 5, "disagree": 0}, "on_each_pair's_order": {"agree": 7, "disagree": 0, "too_close_to_tell": 3}, "mean_difference": 3.38, "mean_absolute_difference_as_percent_of_the_mean_size": 5.5, "mean_absolute_difference_in_changes_between_members_as_percent_of_their_mean_size": 7.4}}}]}